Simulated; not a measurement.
{"property": "how strain changes a point defect's energies", "host": "monoclinic ZrO2", "formula": "ZrO2", "defect": "Mg on a site of Zr paired with Ta on a site of Zr", "symbol": "Mg_Zr–Ta_Zr", "method": "Plane-wave PAW DFT, in a supercell of 144 sites with one k-point away from Γ, Gaussian smearing of 0.01 eV and no symmetry, at 0 K and without vibrations, dispersion or spin–orbit coupling. Each charge starts from its own lowest site, structure and spin, which a search of many sites, rebonded shapes and random moves had found in r²SCAN and HSE06, without strain and with an older build. HSE06 relaxed the atoms to 0.005 eV/Å without strain, and to 0.01 at each strain of the series. DD-r²SCAN and r²SCAN each moved the atoms again, without strain. Each method has its own lattice and elastic constants, and its cutoff's middle is 510 eV in HSE06, 570 eV in DD-r²SCAN and 570 eV in r²SCAN. DD-r²SCAN is a dielectric-dependent global hybrid on r²SCAN, whose 20.6% of exact exchange is the inverse of r²SCAN's optical permittivity. Each relaxed cell was searched for lower electronic states, with an open shell's net spin held. A strained one starts from the unstrained structure and magnetic order, so another form may come lower under strain. Dipoles come from the stress less the perfect supercell's, averaged over the defect's own symmetry. Charged formation energies have Kumagai and Oba's correction, with r²SCAN's static permittivity and its slope in the strain. Their dipoles take the band edge's own slope, in place of the program's estimated offset.", "known_error": "Against measurements, and as a share of their mean size, HSE06 missed the volumes of 12 dopants in Si, Ge, GaAs and diamond by 20% on average, the pressure shifts of 16 levels in Si, Ge, GaAs and InP by 19%, and the traceless dipoles of 6 defects in Si and diamond by 26%, with every clear sign right. Most of those levels' shifts are largely the band's own. No other host was checked, and so no oxide or nitride.", "definitions": "Strain and stress are positive in tension. The conventional cell's a lies along x and its b in the plane of x and y, and tensors are listed as xx, yy, zz, yz, xz and xy. The elastic dipole is minus the formation energy's slope in the strain, with the atoms' chemical potentials fixed. The relaxation volume is that energy's slope in the pressure, where 1 Å³ is 6.24 meV/GPa. It's the crystal's change of volume at a fixed number of sites. An atom's listed neighbours are only its nearest, and may leave out bonds that are over about a tenth longer. A charged defect's values depend on where its electrons go, and have the Fermi level tied to the valence band's top unless they name the conduction band. Where a strain splits either edge, dipoles and slopes take its mean, while the series takes the highest valence state and the lowest conduction one. Under biaxial strain the crystal is a film on the named plane with a free face, and under uniaxial stress a bar along the named direction with free sides, both by linear elasticity. The values hold only for the printed form and its copies under the host's symmetry. Any form on an unlike site or along an unlike bond wasn't strained, though it can lie close in energy and have slopes of the other sign.", "notes": ["By the search it can also take the charge +1 and +2, at which it wasn't strained.", "All the methods share a supercell and k-point that needn't have the host's symmetry. Where an unpaired electron has nearly equal orbitals to choose from, that can pick one or turn the dipole."], "host_crystal": {"space_group": "P2_1/c", "a_b_c_Å": {"HSE06": [5.15, 5.197, 5.323], "DD-r²SCAN": [5.135, 5.199, 5.305], "r²SCAN": [5.153, 5.225, 5.33]}, "β_in_HSE06_degrees": 99.6, "volume_per_atom_Å3": {"HSE06": 11.71, "DD-r²SCAN": 11.65, "r²SCAN": 11.8}, "bulk_modulus_GPa": {"HSE06": 203, "DD-r²SCAN": 185, "r²SCAN": 176}, "elastic_constants_in_HSE06_GPa": {"C11": 344, "C12": 177, "C13": 107, "C15": 45, "C22": 393, "C23": 170, "C25": -6, "C33": 293, "C35": 1, "C44": 87, "C46": -10, "C55": 92, "C66": 130}, "band_gap_eV": {"HSE06": 5.3, "DD-r²SCAN": 6.02, "r²SCAN": 4.15}, "gap_under_pressure_meV_per_GPa": {"HSE06": -3.6, "DD-r²SCAN": 1.9, "r²SCAN": 0.8}, "dipole_to_add_per_unit_charge_for_the_conduction_band_in_HSE06_eV": [0.1, 3.7, -3.5, 0.0, -2.1, 0.0]}, "states": [{"charge": -1, "net_spin_μB": 0, "structure_in_HSE06": {"point_group_within_0.1_Å": "1", "in_words": "One Ta has 7 O at 1.94 to 2.26 Å, and lies on a site of Zr, which in the perfect crystal has 7 neighbours at a mean 2.15 Å. One Mg has 6 O at 2.02 to 2.25 Å, and lies on a site of Zr, which in the perfect crystal has 7 neighbours at a mean 2.15 Å.", "nearest_atoms_Å": ["Ta -0.19 -1.09 1.34", "Mg 0.19 1.09 -1.34", "O -1.36 0.26 2.09", "O -0.87 -0.51 -0.42", "O -1.80 -2.25 1.10", "O 1.42 -0.19 0.57", "O -1.51 2.14 -1.58", "O 0.45 -2.56 2.70", "O -0.55 0.30 -3.16", "O 0.95 2.46 0.19", "O 0.89 -0.11 3.02", "O 1.39 2.61 -2.49", "O 1.85 -0.10 -2.23", "O 0.88 -2.69 0.16"]}, "Bader_charges_and_volumes_in_HSE06": "Ta +3.09 e and 9.0 Å³; Mg +1.77 e and 4.9 Å³; the perfect host's O -1.36 e and 12.7 Å³; the perfect host's Zr +2.73 e and 9.8 Å³", "elastic_dipole_eV": {"HSE06": [-3.2, -8.6, -5.4, 0.3, -0.2, 0.2], "DD-r²SCAN": [-2.9, -10.0, -3.8, 0.3, -0.6, 0.2], "r²SCAN": [-2.7, -9.7, -3.5, 0.3, -0.5, 0.1]}, "relaxation_volume_Å3": {"HSE06": -3.9, "DD-r²SCAN": -2.8, "r²SCAN": -2.9}, "relaxation_volume_with_the_Fermi_level_at_the_conduction_band_Å3": {"HSE06": -3.3, "DD-r²SCAN": -3.1, "r²SCAN": -3.0}, "slopes_of_the_formation_energy": {"meV_per_%_of_biaxial_strain": {"(0 0 1)": {"HSE06": 66, "DD-r²SCAN": 89, "r²SCAN": 86}}, "meV_per_%_of_strain_under_uniaxial_stress": {"[1 0 0]": {"HSE06": -10, "DD-r²SCAN": -20, "r²SCAN": -19}}}}, {"charge": -2, "net_spin_μB": 1, "structure_in_HSE06": {"point_group_within_0.04_Å": "1", "in_words": "One Mg has 6 O at 2.04 to 2.26 Å, and lies on a site of Zr, which in the perfect crystal has 7 neighbours at a mean 2.15 Å. One Ta has 3 O at 1.99 to 2.02 Å and 4 O at 2.18 to 2.24 Å, and lies on a site of Zr, which in the perfect crystal has 7 neighbours at a mean 2.15 Å. The largest moments, in μB, are 0.64 on Ta.", "nearest_atoms_Å": ["Mg 1.20 -0.20 1.03", "Ta -1.19 0.20 -1.02", "O 0.44 -0.94 -0.86", "O -0.55 0.82 0.76", "O 0.00 1.63 -1.82", "O 0.11 -1.77 1.87", "O -1.82 -1.29 -2.47", "O -2.85 1.28 -0.08", "O -2.29 -1.35 0.14", "O 1.95 1.22 2.56", "O 2.86 -1.37 0.13", "O -2.30 1.21 -2.69", "O 2.40 1.33 -0.11"]}, "Bader_charges_and_volumes_in_HSE06": "Mg +1.77 e and 4.9 Å³; Ta +2.70 e and 10.4 Å³", "elastic_dipole_eV": {"HSE06": [2.4, -6.5, -6.2, -0.3, -1.0, -1.6], "DD-r²SCAN": [3.6, -7.7, -3.1, -0.3, -1.5, -1.7], "r²SCAN": [2.4, -8.2, -3.8, -0.3, -1.6, -1.7]}, "relaxation_volume_Å3": {"HSE06": -2.1, "DD-r²SCAN": 0.2, "r²SCAN": -0.7}, "relaxation_volume_with_the_Fermi_level_at_the_conduction_band_Å3": {"HSE06": -0.9, "DD-r²SCAN": -0.4, "r²SCAN": -1.0}, "slopes_of_the_formation_energy": {"meV_per_%_of_biaxial_strain": {"(0 0 1)": {"HSE06": -23, "DD-r²SCAN": 5, "r²SCAN": 13}}, "meV_per_%_of_strain_under_uniaxial_stress": {"[1 0 0]": {"HSE06": -63, "DD-r²SCAN": -79, "r²SCAN": -70}}}}], "levels": [{"transition": "(-1/-2)", "notes": ["These charges' lowest forms are different centres, on unlike sites, along unlike axes or with their parts exchanged. So this level and its shifts hold only if the defect can move from one to the other.", "In r²SCAN it lies outside the gap."], "above_the_valence_band_eV": {"HSE06": 5.01, "DD-r²SCAN": 5.39, "r²SCAN": 4.23}, "growth_of_its_distance_from_the_valence_band_meV_per_GPa": {"HSE06": 11, "DD-r²SCAN": 19, "r²SCAN": 13}, "growth_of_its_distance_from_the_conduction_band_meV_per_GPa": {"HSE06": -15, "DD-r²SCAN": -17, "r²SCAN": -13}}], "agreement_of_the_methods": "Each of the defect's volumes and slopes has 3 methods. Of the 10 that aren't close to zero, they differ on the sign of 2 (the volume of the charge -2 and the biaxial slope for the charge -2 on (0 0 1)), and their range is a median 34% of the largest size. They agree on the order of the charges' volumes.", "series_in_HSE06": {"hydrostatic_pressure": {"volume_change_%": [-1.5, 0.0, 1.5], "pressure_GPa": [2.91, 0.0, -3.05], "band_gap_eV": [5.294, 5.296, 5.311], "charge_-1": {"change_in_formation_energy_meV": [-62, 0, 77], "mean_distance_from_Ta_to_its_5_nearest_O_Å": [2.002, 2.003, 2.005], "mean_distance_from_Mg_to_its_6_nearest_O_Å": [2.144, 2.156, 2.171]}, "charge_-2": {"change_in_formation_energy_meV": [-18, 0, 50], "mean_distance_from_Mg_to_its_6_nearest_O_Å": [2.152, 2.164, 2.179], "mean_distance_from_Ta_to_its_5_nearest_O_Å": [2.071, 2.076, 2.082]}, "(-1/-2)_between_different_centres_above_the_valence_band_eV": [5.054, 5.01, 4.983]}, "biaxial_strain_on_(0 0 1)": {"strain_%": [-2.0, -1.0, 0.0, 1.0, 2.0], "stress_GPa": [-8.19, -4.09, 0.0, 3.97, 7.74], "volume_change_per_unit_strain": 1.05, "band_gap_eV": [5.553, 5.396, 5.296, 5.226, 5.17], "rise_of_the_valence_top_beyond_its_mean_slope_meV": [-42, -12, 0, -10, -36], "charge_-1": {"change_in_formation_energy_meV": [-134, -67, 0, 63, 117], "mean_distance_from_Ta_to_its_5_nearest_O_Å": [1.985, 1.995, 2.003, 2.011, 2.017], "mean_distance_from_Mg_to_its_6_nearest_O_Å": [2.121, 2.138, 2.156, 2.175, 2.194]}, "charge_-2": {"change_in_formation_energy_meV": [68, 30, 0, -19, -33], "mean_distance_from_Mg_to_its_6_nearest_O_Å": [2.129, 2.146, 2.164, 2.184, 2.204], "mean_distance_from_Ta_to_its_5_nearest_O_Å": [2.051, 2.063, 2.076, 2.088, 2.098]}, "(-1/-2)_between_different_centres_above_the_valence_band_eV": [5.213, 5.107, 5.01, 4.928, 4.86]}, "uniaxial_stress_along_[1 0 0]": {"strain_%": [-1.0, 0.0, 1.0], "stress_GPa": [-2.3, 0.0, 2.43], "volume_change_per_unit_strain": 0.47, "band_gap_eV": [5.296, 5.296, 5.285], "charge_-1": {"change_in_formation_energy_meV": [12, 0, -9], "mean_distance_from_Ta_to_its_5_nearest_O_Å": [2.002, 2.003, 2.006], "mean_distance_from_Mg_to_its_6_nearest_O_Å": [2.153, 2.156, 2.161]}, "charge_-2": {"change_in_formation_energy_meV": [65, 0, -63], "mean_distance_from_Mg_to_its_6_nearest_O_Å": [2.162, 2.164, 2.168], "mean_distance_from_Ta_to_its_5_nearest_O_Å": [2.073, 2.076, 2.08]}, "(-1/-2)_between_different_centres_above_the_valence_band_eV": [5.062, 5.01, 4.956]}}, "run_times": ["HSE06 relaxation and search for lower states of the perfect supercell, in the DFT code (144 atoms): 37 s on one H200.", "HSE06 relaxation and search for lower states, in the DFT code, 2 runs (144 atoms): 41 to 58 s each on one H100.", "HSE06 relaxations and searches for lower states under strain of the perfect supercell, in the DFT code, 2 runs (144 atoms): 54 to 107 s each on one H100.", "HSE06 relaxations and searches for lower states under strain of the perfect supercell, in the DFT code (144 atoms): 51 s on one H200.", "HSE06 relaxations and searches for lower states under strain, in the DFT code, 2 runs (144 atoms): 218 to 310 s each on one H100.", "DD-r²SCAN relaxation and search for lower states of the perfect supercell, in the DFT code (144 atoms): 49 s on one H200.", "DD-r²SCAN relaxation and search for lower states, in the DFT code, 2 runs (144 atoms): 51 to 62 s each on one H100.", "r²SCAN relaxation and search for lower states of the perfect supercell, in the DFT code (144 atoms): 147 s on 8 vCPUs (AMD EPYC).", "r²SCAN relaxation and search for lower states, in the DFT code, 2 runs (144 atoms): 253 to 459 s each on 8 vCPUs (AMD EPYC 9755)."]}